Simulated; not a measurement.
{"reaction": "CoCp2 + SiCl(OSiH3)3 → CoCpCl + Si(OSiH3)3(cyclo[CHCHCHCHCH])", "site": "SiCl(OSiH3)3 stands for a chloride. The surface is silica.", "what": "Exchange. It breaks Co–C and Si–Cl, and makes Co–Cl and Si–C.", "abbreviations": {"Cp": "cyclopentadienyl, C5H5"}, "about": "In area-selective deposition, unwanted growth often starts at a few sites or flaws of the surface that should stay bare. This is one first reaction at such a site, of a precursor, a fragment of one, an inhibitor, a co-reactant or a by-product. The second reactant is a small molecule that stands for one site of a surface, and its other groups only cap the bonds that would go on into the solid. It's free in the gas, so it lacks the solid's stiffness, crowding and neighbouring sites, and a cap that bends round and binds can set a value or a trend. Each molecule is taken as a monomer, though some dimerise, as many of Al's do. The entropies and rates are those of two free molecules, so they don't give a chance of sticking to a surface. The reaction was listed by rule, so the same pair may react faster in another way, and its molecules may never have been made. A complex may be held by a cap, and needn't be the lowest. Formulas show which atoms were joined at the start, and no multiple bonds.", "method": {"program": "PySCF 2.15.1, in Gaussian basis sets with density fitting. Elements beyond Kr have scalar-relativistic core potentials, and lighter ones no relativity.", "search": "The learned potential OrbMol-v2 searched each molecule's shapes, conformers and spins. It sought the path from random guesses with the bonds half made, and by drawing the free molecules together, and followed each saddle down on both sides. Isomers of one complex are taken to interconvert freely.", "structures": "The lowest few forms of each molecule and the lowest path's saddles were relaxed in ωB97X-D3(BJ), in def2-TZVP with def2-SVP on C and H. So were that path's intermediates, and the reactants' complex and the deepest one where the potential binds them by over 34 kJ/mol, in one whole spin. That functional also gave the harmonic vibrations (by finite differences), the dipoles, the Mayer bond orders and the Hirshfeld charges, whose free atoms are spherical, spin-restricted Hartree–Fock ones.", "energies": "Single points on those structures in def2-TZVPD, with no counterpoise correction. ωB97M-V is the main method, and each molecule has the spin that is lowest in it. Open shells are unrestricted, and so is a singlet saddle, pair's complex or molecule with a partly filled d shell, where ωB97X-D3(BJ) finds that lower. Those states were tested for stability only in that functional, from which the others start. The d⁰ molecules of Cr, Ru and Os were tested too, unless a doubt says otherwise, but are taken as open shells only where all four functionals prefer that by 8 kJ/mol or more, since exact exchange favours it. Other singlet molecules are restricted and untested. r²SCAN has no exact exchange, and usually puts barriers too low. Spin–orbit coupling is left out, but for the levels of free O, OH and halogen atoms, which are from separate first-order PBE0 runs in our DFT code.", "thermal_terms": "Ideal gases at 1 bar, of rigid rotors with unscaled harmonic vibrations, each in one conformer. The entropy of modes under about 100 cm⁻¹ is damped by Grimme's formula. All the methods share these terms.", "rates": "Transition-state theory from the free reactants over each saddle, with Eckart's tunnelling. That is in series with their meeting, as hard spheres 5 Å across, and with the products' parting, by detailed balance with such a meeting (or for a single product, with its falling apart at kT/h). They're forward rates, in the limit of high pressure, with any complex in a steady state. An error of 10 kJ/mol changes one eightfold at 300 °C. The shared entropies' error can be tenfold too, and isn't in the spread."}, "known_errors": ["Against measurements on small molecules, ωB97M-V missed three of our five marks. Its reaction enthalpies are off by 7 kJ/mol on average (8%) in 27 cases with no transition metal, which passed, and by 20 (24%) in 14 with one, which missed. Its 16 rates of abstraction are off threefold on average, which passed. Its 12 other rates are off twentyfold, and their changes between like cases by 106%, which missed. The worst are its only two of transition metals: Ti(NMe2)4 with NH3 is ten million times too slow, for no known reason, and Fe(CO)4 with H2, which changes spin, 20,000 times too fast. Its 20 activation energies are off by 7 kJ/mol (42%), which missed. In that order CCSD(T), which lacks that Ti case, is off by 6%, 16%, elevenfold, eightfold and 21%. Four more cases have no calculated rate. Nearly all the rates are of silanes and germanes, and none is of Mo, W, Ru, Rh or Ir, nor of an exchange between centres, a silylation, an addition to an oxo or a transfer of O.", "In 47 random cases with a rate, most of them small, a separate search from other random starts gave one over ten times higher in 1 (2%), by 300,000 times, and over ten times lower in 2.", "DFT refines only the potential's lowest saddle for a stage, unless that fails. ", "No site's model was checked against a measurement on a surface. So a small difference between two sites may be chance."], "molecules": {"CoCp2": {"spin": "doublet", "other_spins_over_it_kJ_mol": {"quartet": {"ωB97M-V": 6.2, "PW6B95-D3(BJ)": 14.9, "PBE0-D3(BJ)": 9.6, "r²SCAN-D4": 52.0}}, "reacting_bonds": ["Co–C 2.08 Å, order 0.49; summed over that group's 5 donor atoms, 2.18"], "charges_e": ["Co +0.12"], "dipole_D": 0.0, "symmetry_number": 10}, "SiCl(OSiH3)3": {"spin": "singlet", "reacting_bonds": ["Si–Cl 2.06 Å, order 1.12"], "charges_e": ["Si +0.57"], "dipole_D": 0.12, "symmetry_number": 3}, "CoCpCl": {"spin": "quartet", "reacting_bonds": ["Co–Cl 2.13 Å, order 1.04"], "charges_e": ["Co +0.32"], "dipole_D": 3.73, "symmetry_number": 5}, "Si(OSiH3)3(cyclo[CHCHCHCHCH])": {"spin": "singlet", "reacting_bonds": ["Si–C 1.87 Å, order 0.98"], "charges_e": ["Si +0.56"], "dipole_D": 0.71, "symmetry_number": 1}}, "reaction_enthalpy_at_298_K_kJ_mol": {"ωB97M-V": 60.4, "PW6B95-D3(BJ)": 73.1, "PBE0-D3(BJ)": 58.3, "r²SCAN-D4": 110.9, "range": "52.6 kJ/mol, 70% of their mean size", "signs": "agree"}, "of_which_zero_point_kJ_mol": 0.6, "reaction_entropy_at_298_K_J_mol_K": 11.8, "ωB97M-V_reaction_free_energy_at_1_bar_kJ_mol": {"100 °C": 55.7, "200 °C": 54.1, "300 °C": 52.5, "400 °C": 50.9}, "paths": [{"whole_spin": "doublet", "tries": 248, "path": "The lowest found. A lower one may exist.", "stages": [{"imaginary_mode_cm-1": "73i", "enthalpy_over_the_free_reactants_at_298_K_kJ_mol": {"ωB97M-V": 149.6, "PW6B95-D3(BJ)": 147.1, "PBE0-D3(BJ)": 146.6, "r²SCAN-D4": 137.4, "range": "12.2 kJ/mol, 8% of their mean size", "signs": "agree"}, "of_which_zero_point_kJ_mol": 11.5, "entropy_at_298_K_J_mol_K": -237.3, "parting": ["Co–C 2.03 Å, order 0.49; summed over that group's 5 donor atoms, 1.86", "Si–Cl 2.95 Å, order 0.22"], "forming": ["Co–Cl 3.13 Å, order 0.19", "Si–C 1.89 Å, order 0.91"], "charge_on_the_first_reactants_atoms_e": 0.52, "spin_on_them": 0.96, "structure_Å": "Co 0.00 0.00 0.00; C 0.77 1.77 -0.61; H 1.37 2.35 0.08; C -0.61 1.84 -0.78; H -1.27 2.53 -0.26; C -1.01 1.07 -2.02; H -1.07 1.79 -2.86; C 0.23 0.24 -2.25; H 0.28 -0.57 -2.98; C 1.29 0.75 -1.52; H 2.32 0.41 -1.58; C -0.87 -1.39 1.33; H -1.81 -1.89 1.10; C 0.41 -1.83 0.90; H 0.60 -2.73 0.32; C 1.40 -0.89 1.37; H 2.47 -0.96 1.21; C 0.71 0.17 1.98; H 1.16 1.07 2.40; C -0.71 -0.12 1.93; H -1.51 0.51 2.32; Si -2.77 -1.43 -4.49; H -3.42 -1.06 -5.78; H -3.30 -2.74 -4.08; H -1.31 -1.46 -4.74; O -3.19 -0.20 -3.47; Si -2.80 0.47 -2.06; Cl -1.47 -2.14 -1.75; O -3.49 -0.18 -0.74; Si -4.30 -1.61 -0.52; H -4.58 -2.31 -1.79; H -5.61 -1.21 0.09; H -3.63 -2.49 0.47; O -3.49 1.98 -2.08; Si -4.78 2.54 -1.22; H -5.15 3.86 -1.78; H -4.41 2.72 0.21; H -5.94 1.62 -1.32"}], "lowest_complexes_found": [{"what": "the products' complex", "enthalpy_over_the_free_reactants_at_298_K_kJ_mol": {"ωB97M-V": 50.1, "PW6B95-D3(BJ)": 56.0, "PBE0-D3(BJ)": 49.1, "r²SCAN-D4": 49.9, "range": "6.9 kJ/mol, 13% of their mean size", "signs": "agree"}, "entropy_at_298_K_J_mol_K": -209.6, "parting": ["Co–C 2.15 Å, order 0.46; summed over that group's 5 donor atoms, 0.92", "Si–Cl 3.26 Å, order 0.09"], "forming": ["Co–Cl 2.18 Å, order 0.79", "Si–C 1.88 Å, order 0.96"], "charge_on_the_first_reactants_atoms_e": 0.27, "spin_on_them": 0.98}]}, {"whole_spin": "quartet", "tries": 224, "path": "The lowest found. A lower one may exist.", "stages": [{"imaginary_mode_cm-1": "198i", "enthalpy_over_the_free_reactants_at_298_K_kJ_mol": {"ωB97M-V": 119.8, "PW6B95-D3(BJ)": 121.5, "PBE0-D3(BJ)": 111.5, "r²SCAN-D4": 159.6, "range": "48.1 kJ/mol, 38% of their mean size", "signs": "agree"}, "of_which_zero_point_kJ_mol": 6.1, "entropy_at_298_K_J_mol_K": -210.1, "parting": ["Co–C 2.23 Å, order 0.41; summed over that group's 5 donor atoms, 0.99", "Si–Cl 2.15 Å, order 0.80"], "forming": ["Co–Cl 2.43 Å, order 0.42", "Si–C 2.36 Å, order 0.44"], "charge_on_the_first_reactants_atoms_e": 0.09, "spin_on_them": 2.93, "structure_Å": "Co 0.00 0.00 0.00; C 1.05 1.45 -1.50; H 1.66 2.29 -1.18; C -0.36 1.47 -1.71; H -1.01 2.34 -1.61; C -0.77 0.16 -2.08; H -1.78 -0.15 -2.33; C 0.39 -0.68 -2.09; H 0.41 -1.74 -2.34; C 1.51 0.12 -1.72; H 2.54 -0.22 -1.63; C -0.64 -0.43 3.28; H -1.20 -1.10 3.94; C 0.66 -0.70 2.76; H 1.42 -1.28 3.29; C 1.02 0.43 1.93; H 2.03 0.64 1.56; C -0.09 1.31 1.90; H -0.11 2.29 1.43; C -1.12 0.74 2.72; H -2.12 1.17 2.86; Si -0.61 -4.92 -0.39; H -0.58 -4.13 -1.65; H -2.02 -5.09 0.04; H -0.01 -6.26 -0.64; O 0.28 -4.20 0.78; Si 0.41 -2.73 1.59; Cl -1.34 -1.92 0.65; O 1.83 -2.26 0.92; Si 2.80 -3.14 -0.10; H 3.95 -2.26 -0.42; H 2.10 -3.47 -1.36; H 3.29 -4.37 0.55; O 0.24 -3.33 3.10; Si -0.03 -4.90 3.54; H -1.27 -5.42 2.93; H -0.18 -4.89 5.02; H 1.12 -5.77 3.18"}]}], "rates": {"whole_spin": "quartet", "°C": [100, 200, 300, 400], "log10_rate_constant_cm3_per_molecule_and_s": {"ωB97M-V": [-34.1, -30.3, -27.7, -25.9], "PW6B95-D3(BJ)": [-34.3, -30.4, -27.9, -26.0], "PBE0-D3(BJ)": [-32.9, -29.3, -27.0, -25.3], "r²SCAN-D4": [-39.6, -34.7, -31.4, -29.0], "range": [6.7, 5.4, 4.4, 3.7]}, "ωB97M-V_log10_chance_per_collision": [-24.4, -20.7, -18.2, -16.4], "ωB97M-V_limited_at_300_°C_by": "a saddle", "ωB97M-V_tunnelling_factor_at_the_highest_saddle": [1.0, 1.0, 1.0, 1.0]}, "doubts": ["Some of these results are doubtful; see the notes after them."], "notes_on_the_results": {"doubts": ["On the potential the doublet saddle's descent towards the reactants stops in a strained form, about 139 kJ/mol over them. The way between the two wasn't sought, so the barrier may be higher.", "The rate is the quartet path's, which the reactants in their lowest spins can reach only by a change of spin. That crossing wasn't calculated, and can make it far slower.", "The doublet path, which the reactants enter with no crossing, gives a log10 rate constant of -31.7 at 300 °C in ωB97M-V, which is what would remain if they never crossed on the way in."]}, "run_times": ["search over shapes, conformers and spins, with the learned potential OrbMol-v2, 3 runs (12 to 21 atoms): 46 to 168 s each on 4 vCPUs (Intel Xeon).", "ωB97X-D3(BJ) relaxations and vibrations, and single points in four functionals, in PySCF, 2 runs (12 to 21 atoms): 1,478 to 5,357 s each on 8 vCPUs (AMD EPYC, Intel Xeon).", "ωB97X-D3(BJ) relaxations and vibrations, and single points in four functionals, in PySCF, 2 runs (17 to 26 atoms): 846 to 2,479 s each on 16 vCPUs (AMD EPYC).", "search over shapes, conformers and spins, with the learned potential OrbMol-v2 (26 atoms): 172 s on 16 vCPUs (AMD EPYC).", "search for a reaction's path, with the learned potential OrbMol-v2, 4 runs (38 atoms): 3,246 to 3,662 s each on 16 vCPUs (AMD EPYC).", "ωB97X-D3(BJ) saddle search and vibrations, and single points in four functionals, in PySCF, 2 runs (38 atoms): 31,619 to 32,588 s each on 32 vCPUs (AMD EPYC).", "ωB97X-D3(BJ) relaxation of a complex, its vibrations, and single points in four functionals, in PySCF (38 atoms): 30,105 s on 32 vCPUs (AMD EPYC)."]}